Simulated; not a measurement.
{"series": "Selective deposition: Mo(CO)₆ [hexacarbonylmolybdenum] on a layer of MeSO₃H [methanesulfonic acid] on each surface", "what_changes": "the surface", "about": "These values are gathered from the members' own records, and the series may have further members that aren't given here. A pair of members is compared in the methods that have both. The methods disagree on it if two put it in opposite orders, each by more than any stated margin, and it's otherwise too close to tell if one is within that margin. Signs are counted likewise. A percentage is null where the mean size is within the margin. Agreement between methods doesn't show that they're right.", "quantities": [{"quantity": "the whole precursor's adsorption energy on the full layer, in eV", "methods_and_checks": ["Plane-wave PAW DFT on slabs in the DFT code. Learned potentials proposed the structures, r²SCAN+rVV10 converged them, and any other method is a single point on those. Energies have no zero-point terms. Each member has the fastest of its searched reactions, by transition-state theory at 250 °C and 10 Pa, so the sort can change along the series. A product can fall back until its by-product leaves, or until a further step uses it up, which is assumed to take a second. An H atom that splits off an arriving molecule on a metal is assumed not to return. The layer is one packing in a small periodic cell, on an ideal slab, and a missing molecule repeats in every cell. A real layer has a range of gaps, and boundaries and dirt, and can spread aside to make room. A co-reactant can also change it, as by hydrolysing a silane's remaining ligands. So these numbers don't say whether a real film grows. No barrier in a layer has been checked against a measurement. Forty cases on layers were searched again, from another seed and with twice the effort. In r²SCAN+rVV10, 76 bound states moved by 0.06 eV on average (5% of the binding), and three were lower by 0.2 to 0.9 eV. 126 reactions' tops moved by 0.15 eV (13% of their mean distance from the gas's level): 12 were lower by 0.2 to 1.3 eV, and 14 higher by 0.2 to 1.0. So the fastest rate at 250 °C moved over a hundredfold on 17 of 75 faces. Both searches share their potentials and their rules for sites, and can miss the same path. These are calculated steps on ideal slabs, and no forecast of whether or where a film grows, even where the methods agree. A rule that we built on such steps called 22 of 50 published cases of selective deposition rightly (44%), where always saying “no selectivity” gets 25."], "members": [{"member": "amorphous Al₂O₃ with 7.2 OH per nm²", "r²SCAN+rVV10": -0.52, "rev-vdW-DF2": -0.32, "optB88-vdW": -0.65, "HSE06-D3(BJ)": -0.55, "ωB97M-V": -0.61}, {"member": "amorphous SiO₂ with 4.1 OH per nm²", "r²SCAN+rVV10": -0.63, "rev-vdW-DF2": -0.49, "optB88-vdW": -0.78, "HSE06-D3(BJ)": -0.67, "ωB97M-V": -0.68}, {"member": "amorphous Si₃N₄ with 4.3 NH₂ and 4.3 NH per nm²", "r²SCAN+rVV10": -0.67, "rev-vdW-DF2": -0.52, "optB88-vdW": -0.79, "HSE06-D3(BJ)": -0.71, "ωB97M-V": -0.73}, {"member": "bare Mo(110)", "r²SCAN+rVV10": -0.49, "rev-vdW-DF2": -0.39, "optB88-vdW": -0.58}, {"member": "bare TiN(100)", "r²SCAN+rVV10": -0.36, "rev-vdW-DF2": -0.29, "optB88-vdW": -0.47}, {"member": "bare W(110)", "r²SCAN+rVV10": -0.37, "rev-vdW-DF2": -0.29, "optB88-vdW": -0.47}], "agreement": {"margin": 0.1, "all methods": {"on_each_member's_sign": {"agree": 6, "disagree": 0}, "on_each_pair's_order": {"agree": 6, "disagree": 0, "too_close_to_tell": 9}}, "rev-vdW-DF2 against r²SCAN+rVV10": {"on_each_member's_sign": {"agree": 6, "disagree": 0}, "on_each_pair's_order": {"agree": 7, "disagree": 0, "too_close_to_tell": 8}, "mean_difference": 0.123, "mean_absolute_difference_as_percent_of_the_mean_size": 24.3, "mean_absolute_difference_in_changes_between_members_as_percent_of_their_mean_size": 38.1}, "optB88-vdW against r²SCAN+rVV10": {"on_each_member's_sign": {"agree": 6, "disagree": 0}, "on_each_pair's_order": {"agree": 12, "disagree": 0, "too_close_to_tell": 3}, "mean_difference": -0.117, "mean_absolute_difference_as_percent_of_the_mean_size": 23.0, "mean_absolute_difference_in_changes_between_members_as_percent_of_their_mean_size": 16.9}, "HSE06-D3(BJ) against r²SCAN+rVV10": {"on_each_member's_sign": {"agree": 3, "disagree": 0}, "on_each_pair's_order": {"agree": 2, "disagree": 0, "too_close_to_tell": 1}, "mean_difference": -0.0367, "mean_absolute_difference_as_percent_of_the_mean_size": 6.0, "mean_absolute_difference_in_changes_between_members_as_percent_of_their_mean_size": 6.7}, "ωB97M-V against r²SCAN+rVV10": {"on_each_member's_sign": {"agree": 3, "disagree": 0}, "on_each_pair's_order": {"agree": 1, "disagree": 0, "too_close_to_tell": 2}, "mean_difference": -0.0667, "mean_absolute_difference_as_percent_of_the_mean_size": 11.0, "mean_absolute_difference_in_changes_between_members_as_percent_of_their_mean_size": 26.7}}}, {"quantity": "the energy of the fastest reaction's top on the full layer, from the reactants, in eV", "methods_and_checks": ["Plane-wave PAW DFT on slabs in the DFT code. Learned potentials proposed the structures, r²SCAN+rVV10 converged them, and any other method is a single point on those. Energies have no zero-point terms. Each member has the fastest of its searched reactions, by transition-state theory at 250 °C and 10 Pa, so the sort can change along the series. A product can fall back until its by-product leaves, or until a further step uses it up, which is assumed to take a second. An H atom that splits off an arriving molecule on a metal is assumed not to return. The layer is one packing in a small periodic cell, on an ideal slab, and a missing molecule repeats in every cell. A real layer has a range of gaps, and boundaries and dirt, and can spread aside to make room. A co-reactant can also change it, as by hydrolysing a silane's remaining ligands. So these numbers don't say whether a real film grows. No barrier in a layer has been checked against a measurement. Forty cases on layers were searched again, from another seed and with twice the effort. In r²SCAN+rVV10, 76 bound states moved by 0.06 eV on average (5% of the binding), and three were lower by 0.2 to 0.9 eV. 126 reactions' tops moved by 0.15 eV (13% of their mean distance from the gas's level): 12 were lower by 0.2 to 1.3 eV, and 14 higher by 0.2 to 1.0. So the fastest rate at 250 °C moved over a hundredfold on 17 of 75 faces. Both searches share their potentials and their rules for sites, and can miss the same path. These are calculated steps on ideal slabs, and no forecast of whether or where a film grows, even where the methods agree. A rule that we built on such steps called 22 of 50 published cases of selective deposition rightly (44%), where always saying “no selectivity” gets 25."], "members": [{"member": "amorphous Al₂O₃ with 7.2 OH per nm²", "note": "[CH₃O₃S]* + Mo(CO)₆ → [CH₃O₃S]Mo(CO)₅* + CO, where the inhibitor's group is in square brackets.", "r²SCAN+rVV10": 0.93, "rev-vdW-DF2": 1.03, "optB88-vdW": 0.8, "HSE06-D3(BJ)": 0.89, "ωB97M-V": 0.84}, {"member": "amorphous SiO₂ with 4.1 OH per nm²", "note": "[CH₃O₃S]* + Mo(CO)₆ → [CH₃O₃S]Mo(CO)₅* + CO, where the inhibitor's group is in square brackets.", "r²SCAN+rVV10": 0.9, "rev-vdW-DF2": 1.06, "optB88-vdW": 0.72, "HSE06-D3(BJ)": 0.87, "ωB97M-V": 0.77}, {"member": "amorphous Si₃N₄ with 4.3 NH₂ and 4.3 NH per nm²", "note": "[CH₃O₃S]* + Mo(CO)₆ → [CH₃O₃S]Mo(CO)₅* + CO, where the inhibitor's group is in square brackets.", "r²SCAN+rVV10": 0.71, "rev-vdW-DF2": 0.83, "optB88-vdW": 0.49, "HSE06-D3(BJ)": 0.64, "ωB97M-V": 0.57}, {"member": "bare Mo(110)", "note": "[CH₃O₃S]* + Mo(CO)₆ → [CH₃O₃S]Mo(CO)₅* + CO, where the inhibitor's group is in square brackets.", "r²SCAN+rVV10": 0.94, "rev-vdW-DF2": 1.07, "optB88-vdW": 0.81}, {"member": "bare TiN(100)", "note": "[CH₃O₃S]* + Mo(CO)₆ → [CH₃O₃S]Mo(CO)₅* + CO, where the inhibitor's group is in square brackets.", "r²SCAN+rVV10": 1.12, "rev-vdW-DF2": 1.24, "optB88-vdW": 0.97}, {"member": "bare W(110)", "note": "[CH₃O₃S]* + Mo(CO)₆ → [CH₃O₃S]Mo(CO)₅* + CO, where the inhibitor's group is in square brackets.", "r²SCAN+rVV10": 0.88, "rev-vdW-DF2": 1.02, "optB88-vdW": 0.73}], "agreement": {"margin": 0.1, "all methods": {"on_each_member's_sign": {"agree": 6, "disagree": 0}, "on_each_pair's_order": {"agree": 9, "disagree": 0, "too_close_to_tell": 6}}, "rev-vdW-DF2 against r²SCAN+rVV10": {"on_each_member's_sign": {"agree": 6, "disagree": 0}, "on_each_pair's_order": {"agree": 9, "disagree": 0, "too_close_to_tell": 6}, "mean_difference": 0.128, "mean_absolute_difference_as_percent_of_the_mean_size": 14.1, "mean_absolute_difference_in_changes_between_members_as_percent_of_their_mean_size": 16.4}, "optB88-vdW against r²SCAN+rVV10": {"on_each_member's_sign": {"agree": 6, "disagree": 0}, "on_each_pair's_order": {"agree": 9, "disagree": 0, "too_close_to_tell": 6}, "mean_difference": -0.16, "mean_absolute_difference_as_percent_of_the_mean_size": 17.5, "mean_absolute_difference_in_changes_between_members_as_percent_of_their_mean_size": 26.5}, "HSE06-D3(BJ) against r²SCAN+rVV10": {"on_each_member's_sign": {"agree": 3, "disagree": 0}, "on_each_pair's_order": {"agree": 2, "disagree": 0, "too_close_to_tell": 1}, "mean_difference": -0.0467, "mean_absolute_difference_as_percent_of_the_mean_size": 5.5, "mean_absolute_difference_in_changes_between_members_as_percent_of_their_mean_size": 18.2}, "ωB97M-V against r²SCAN+rVV10": {"on_each_member's_sign": {"agree": 3, "disagree": 0}, "on_each_pair's_order": {"agree": 2, "disagree": 0, "too_close_to_tell": 1}, "mean_difference": -0.12, "mean_absolute_difference_as_percent_of_the_mean_size": 14.2, "mean_absolute_difference_in_changes_between_members_as_percent_of_their_mean_size": 22.7}}}, {"quantity": "the whole precursor's adsorption energy on the layer with one molecule missing, in eV", "methods_and_checks": ["Plane-wave PAW DFT on slabs in the DFT code. Learned potentials proposed the structures, r²SCAN+rVV10 converged them, and any other method is a single point on those. Energies have no zero-point terms. Each member has the fastest of its searched reactions, by transition-state theory at 250 °C and 10 Pa, so the sort can change along the series. A product can fall back until its by-product leaves, or until a further step uses it up, which is assumed to take a second. An H atom that splits off an arriving molecule on a metal is assumed not to return. The layer is one packing in a small periodic cell, on an ideal slab, and a missing molecule repeats in every cell. A real layer has a range of gaps, and boundaries and dirt, and can spread aside to make room. A co-reactant can also change it, as by hydrolysing a silane's remaining ligands. So these numbers don't say whether a real film grows. No barrier in a layer has been checked against a measurement. Forty cases on layers were searched again, from another seed and with twice the effort. In r²SCAN+rVV10, 76 bound states moved by 0.06 eV on average (5% of the binding), and three were lower by 0.2 to 0.9 eV. 126 reactions' tops moved by 0.15 eV (13% of their mean distance from the gas's level): 12 were lower by 0.2 to 1.3 eV, and 14 higher by 0.2 to 1.0. So the fastest rate at 250 °C moved over a hundredfold on 17 of 75 faces. Both searches share their potentials and their rules for sites, and can miss the same path. These are calculated steps on ideal slabs, and no forecast of whether or where a film grows, even where the methods agree. A rule that we built on such steps called 22 of 50 published cases of selective deposition rightly (44%), where always saying “no selectivity” gets 25."], "members": [{"member": "amorphous Al₂O₃ with 7.2 OH per nm²", "r²SCAN+rVV10": -0.75, "rev-vdW-DF2": -0.52, "optB88-vdW": -0.84, "HSE06-D3(BJ)": -0.76, "ωB97M-V": -0.83}, {"member": "amorphous SiO₂ with 4.1 OH per nm²", "r²SCAN+rVV10": -0.88, "rev-vdW-DF2": -0.79, "optB88-vdW": -1.11, "HSE06-D3(BJ)": -0.96, "ωB97M-V": -0.91}, {"member": "amorphous Si₃N₄ with 4.3 NH₂ and 4.3 NH per nm²", "r²SCAN+rVV10": -0.7, "rev-vdW-DF2": -0.58, "optB88-vdW": -0.86, "HSE06-D3(BJ)": -0.77, "ωB97M-V": -0.76}, {"member": "bare Mo(110)", "r²SCAN+rVV10": -0.46, "rev-vdW-DF2": -0.39, "optB88-vdW": -0.6}, {"member": "bare TiN(100)", "r²SCAN+rVV10": -0.85, "rev-vdW-DF2": -0.67, "optB88-vdW": -0.99}, {"member": "bare W(110)", "r²SCAN+rVV10": -0.41, "rev-vdW-DF2": -0.31, "optB88-vdW": -0.53}], "agreement": {"margin": 0.1, "all methods": {"on_each_member's_sign": {"agree": 6, "disagree": 0}, "on_each_pair's_order": {"agree": 9, "disagree": 0, "too_close_to_tell": 6}}, "rev-vdW-DF2 against r²SCAN+rVV10": {"on_each_member's_sign": {"agree": 6, "disagree": 0}, "on_each_pair's_order": {"agree": 10, "disagree": 0, "too_close_to_tell": 5}, "mean_difference": 0.132, "mean_absolute_difference_as_percent_of_the_mean_size": 19.5, "mean_absolute_difference_in_changes_between_members_as_percent_of_their_mean_size": 30.5}, "optB88-vdW against r²SCAN+rVV10": {"on_each_member's_sign": {"agree": 6, "disagree": 0}, "on_each_pair's_order": {"agree": 11, "disagree": 0, "too_close_to_tell": 4}, "mean_difference": -0.147, "mean_absolute_difference_as_percent_of_the_mean_size": 21.7, "mean_absolute_difference_in_changes_between_members_as_percent_of_their_mean_size": 23.0}, "HSE06-D3(BJ) against r²SCAN+rVV10": {"on_each_member's_sign": {"agree": 3, "disagree": 0}, "on_each_pair's_order": {"agree": 2, "disagree": 0, "too_close_to_tell": 1}, "mean_difference": -0.0533, "mean_absolute_difference_as_percent_of_the_mean_size": 6.9, "mean_absolute_difference_in_changes_between_members_as_percent_of_their_mean_size": 38.9}, "ωB97M-V against r²SCAN+rVV10": {"on_each_member's_sign": {"agree": 3, "disagree": 0}, "on_each_pair's_order": {"agree": 1, "disagree": 0, "too_close_to_tell": 2}, "mean_difference": -0.0567, "mean_absolute_difference_as_percent_of_the_mean_size": 7.3, "mean_absolute_difference_in_changes_between_members_as_percent_of_their_mean_size": 27.8}}}, {"quantity": "the energy of the fastest reaction's top on the layer with one molecule missing, from the reactants, in eV", "methods_and_checks": ["Plane-wave PAW DFT on slabs in the DFT code. Learned potentials proposed the structures, r²SCAN+rVV10 converged them, and any other method is a single point on those. Energies have no zero-point terms. Each member has the fastest of its searched reactions, by transition-state theory at 250 °C and 10 Pa, so the sort can change along the series. A product can fall back until its by-product leaves, or until a further step uses it up, which is assumed to take a second. An H atom that splits off an arriving molecule on a metal is assumed not to return. The layer is one packing in a small periodic cell, on an ideal slab, and a missing molecule repeats in every cell. A real layer has a range of gaps, and boundaries and dirt, and can spread aside to make room. A co-reactant can also change it, as by hydrolysing a silane's remaining ligands. So these numbers don't say whether a real film grows. No barrier in a layer has been checked against a measurement. Forty cases on layers were searched again, from another seed and with twice the effort. In r²SCAN+rVV10, 76 bound states moved by 0.06 eV on average (5% of the binding), and three were lower by 0.2 to 0.9 eV. 126 reactions' tops moved by 0.15 eV (13% of their mean distance from the gas's level): 12 were lower by 0.2 to 1.3 eV, and 14 higher by 0.2 to 1.0. So the fastest rate at 250 °C moved over a hundredfold on 17 of 75 faces. Both searches share their potentials and their rules for sites, and can miss the same path. These are calculated steps on ideal slabs, and no forecast of whether or where a film grows, even where the methods agree. A rule that we built on such steps called 22 of 50 published cases of selective deposition rightly (44%), where always saying “no selectivity” gets 25."], "members": [{"member": "amorphous Al₂O₃ with 7.2 OH per nm²", "note": "[CH₃O₃S]* + Mo(CO)₆ → [CH₃O₃S]Mo(CO)₅* + CO, where the inhibitor's group is in square brackets.", "r²SCAN+rVV10": 0.75, "rev-vdW-DF2": 0.9, "optB88-vdW": 0.59, "HSE06-D3(BJ)": 0.69, "ωB97M-V": 0.65}, {"member": "amorphous SiO₂ with 4.1 OH per nm²", "note": "Mo(CO)₆ → Mo(CO)₅* + CO.", "r²SCAN+rVV10": 0.62, "rev-vdW-DF2": 0.73, "optB88-vdW": 0.31, "HSE06-D3(BJ)": 0.49, "ωB97M-V": 0.41}, {"member": "amorphous Si₃N₄ with 4.3 NH₂ and 4.3 NH per nm²", "note": "Mo(CO)₆ → Mo(CO)₅* + CO.", "r²SCAN+rVV10": 0.82, "rev-vdW-DF2": 1.01, "optB88-vdW": 0.64, "HSE06-D3(BJ)": 0.78, "ωB97M-V": 0.69}, {"member": "bare Mo(110)", "note": "[CH₃O₃S]* + Mo(CO)₆ → [CH₃O₃S]Mo(CO)₅* + CO, where the inhibitor's group is in square brackets.", "r²SCAN+rVV10": 0.71, "rev-vdW-DF2": 0.83, "optB88-vdW": 0.55}, {"member": "bare TiN(100)", "note": "[CH₃O₃S]* + Mo(CO)₆ → [CH₃O₃S]Mo(CO)₅* + CO, where the inhibitor's group is in square brackets.", "r²SCAN+rVV10": 0.6, "rev-vdW-DF2": 0.77, "optB88-vdW": 0.43}, {"member": "bare W(110)", "note": "[CH₃O₃S]* + Mo(CO)₆ → [CH₃O₃S]Mo(CO)₅* + CO, where the inhibitor's group is in square brackets.", "r²SCAN+rVV10": 0.94, "rev-vdW-DF2": 1.08, "optB88-vdW": 0.83}], "agreement": {"margin": 0.1, "all methods": {"on_each_member's_sign": {"agree": 6, "disagree": 0}, "on_each_pair's_order": {"agree": 8, "disagree": 0, "too_close_to_tell": 7}}, "rev-vdW-DF2 against r²SCAN+rVV10": {"on_each_member's_sign": {"agree": 6, "disagree": 0}, "on_each_pair's_order": {"agree": 9, "disagree": 0, "too_close_to_tell": 6}, "mean_difference": 0.147, "mean_absolute_difference_as_percent_of_the_mean_size": 19.8, "mean_absolute_difference_in_changes_between_members_as_percent_of_their_mean_size": 23.9}, "optB88-vdW against r²SCAN+rVV10": {"on_each_member's_sign": {"agree": 6, "disagree": 0}, "on_each_pair's_order": {"agree": 10, "disagree": 0, "too_close_to_tell": 5}, "mean_difference": -0.182, "mean_absolute_difference_as_percent_of_the_mean_size": 24.5, "mean_absolute_difference_in_changes_between_members_as_percent_of_their_mean_size": 45.7}, "HSE06-D3(BJ) against r²SCAN+rVV10": {"on_each_member's_sign": {"agree": 3, "disagree": 0}, "on_each_pair's_order": {"agree": 2, "disagree": 0, "too_close_to_tell": 1}, "mean_difference": -0.0767, "mean_absolute_difference_as_percent_of_the_mean_size": 10.5, "mean_absolute_difference_in_changes_between_members_as_percent_of_their_mean_size": 45.0}, "ωB97M-V against r²SCAN+rVV10": {"on_each_member's_sign": {"agree": 3, "disagree": 0}, "on_each_pair's_order": {"agree": 2, "disagree": 0, "too_close_to_tell": 1}, "mean_difference": -0.147, "mean_absolute_difference_as_percent_of_the_mean_size": 20.1, "mean_absolute_difference_in_changes_between_members_as_percent_of_their_mean_size": 55.0}}}]}